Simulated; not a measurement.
{"material": "Pm-3m CuAu₃(111) on R-3m Ge₄As₂Te₇(0001)", "family": "metals on semiconductors and insulators", "design": {"substrate": "Ge4As2Te7", "film": "CuAu3", "fit": 1}, "method": "One abrupt interface between two stoichiometric slabs in vacuum, at 0 K, with the film strained to the substrate. Indices are on the axes of each space group's standard setting. Each crystal was relaxed beforehand in r²SCAN+rVV10 in VASP. The learned potential PET-MAD ranked its faces and endings, and with D3 chose the arrangement, and but for magnetic metals and some other magnets set the film's thinning and inner displacements and each slab's far face, which DFT holds as they are. r²SCAN+rVV10 in our DFT code (PAW, 480 eV, dipole correction) relaxed up to 6 Å on each side of the interface, and the same atoms of each slab alone, for up to three pairs of endings. The values are those of the pair with the highest work of separation less the cost of its two cuts, which is the potential's less what the bare slabs gain in DFT. Band edges are those of the unstrained bulk crystals in HSE06, plus any spin–orbit shift, lined up by the atoms' potentials in each slab's middle, and followed to the interface along any field there. The spin–orbit shifts of Ge₄As₂Te₇ are HSE06's own, on that build. They're how far the whole zone's edges move, against the mean potential, when the coupling is turned on.", "check_against_measurements": {"summary": "The barriers were compared with published measurements on 249 pairs, whatever face was measured and with a pair's two barriers related by its measured gap, and were 0.45 eV off for electrons and 0.53 for holes (root mean square), with the largest misses on wide gaps. Their differences between two substrates under one metal beat predicting none, though for electrons only narrowly without the gaps of over 5 eV, but those between two metals on one substrate didn't: they were 0.44 eV off against 0.38, though 70% of those measured at 0.2 eV or more had the right sign. The works were compared with those of 62 pairs, mostly from liquid drops on ceramics or glass and then raised by 28% (the median by which the solid metals' calculated surface energies exceed their liquids' measured surface tensions), and were 0.76 J/m² too high on average, most of all on nitrides, SiC and diamond, and their differences were worse than predicting none (1.04 against 0.54 J/m²). The dipole is unchecked. Where two metals' barriers were calculated to differ by 0.65 eV or more, the measured difference was typically a third of that, so a ranking of metals is the calculation's, and may not hold in real contacts. The 25 electron barriers that were calculated at 0.6 eV or less, with 1.5 eV or more for holes, were 0.5 eV too low on average. About a fifth of the library was added after this comparison: most of its magnets, ordered alloys and semimetals, every crystal of over 24 atoms, and those with Pr, Nd or a noble gas. Eleven electron barriers with those metals, seven of them Cr's, were then 0.77 eV off, or 0.43 without Cr on BN, which was 2.2 eV too low. Three more were stopped unfinished.", "properties": {"electron barrier": {"bar": "missed, with an error in a change of substrate of 0.63 eV, against a bar of 0.40 and 1.31 for predicting no change", "least_change_taken_as_resolved": "0.65 eV"}, "hole barrier": {"bar": "missed, with an error in a change of substrate of 0.80 eV, against a bar of 0.40 and 1.71 for predicting no change", "least_change_taken_as_resolved": "0.8 eV"}}, "failed": {"a barrier's change between two metals on one substrate": "an error of 0.44 eV, against a bar of 0.40 and 0.38 for predicting no change", "work of separation": "an error in a change of 1.04 J/m², against a bar of 0.45 and 0.54 for predicting no change"}}, "known_limit": "Against measurements of liquid metals on crystals with a gap, this method's works of separation did worse than predicting no change. They are those of ideal, clean faces, and can be many times the measured ones, above all on diamond, SiC and nitrides. Our DFT code often warns that a k-mesh, which is shifted off Γ, lacks the crystal's symmetry. For 107 bulk crystals with that warning, the HSE06 gaps were within 0.1 eV of VASP's. Its effect on the slabs is untested.", "warnings": ["Nothing tests how far the two crystals would react in time, or whether this interface could be grown. Other faces, endings or oxygen contents can give very different values."], "caution": "Some of these results are doubtful; see the notes after them.", "substrate": {"formula": "Ge4As2Te7", "space_group": "R-3m", "lattice_lengths_A": [4.142, 4.142, 70.963], "face": "(0001)", "cells_in_the_ending": 1, "outer_planes_before_relaxing": "Te, As at 1.5 Å", "on_the_relaxed_bare_face": "each element's outermost atom lies at a depth of 0.0 Å for Te, 1.5 Å for As and 5.0 Å for Ge", "hse06_gap_eV": 0.12, "r2scan_rvv10_gap_without_spin_orbit_coupling_eV": 0.11, "spin_orbit_coupling_included": true, "bare_ionisation_energy_eV": 4.47, "bare_electron_affinity_eV": 4.35}, "film": {"formula": "CuAu3", "space_group": "Pm-3m", "lattice_lengths_A": [3.999, 3.999, 3.999], "face": "(111)", "cells_in_the_ending": 1, "outer_planes_before_relaxing": "CuAu₃, CuAu₃ at 2.3 Å", "on_the_relaxed_bare_face": "each element's outermost atom lies at a depth of 0.0 Å for Au and 0.2 Å for Cu", "note": "The lattice lengths are the unstrained crystal's, and the bare levels the strained film's.", "bare_work_function_eV": 5.31}, "fit": "4 cells of CuAu₃(111) on 7 of Ge₄As₂Te₇(0001), with [01-1] along [41-50], in 104.0 Å² and 171 atoms; the film is strained by −3.1% and −3.1% in the plane and +3.7% along its normal", "values": {"electron_barrier_eV": 0.07, "hole_barrier_eV": 0.05, "work_of_separation_J_per_m2": 0.84, "shortest_distance_across_A": 2.77, "interface_dipole_eV": 0.88}, "standard_errors": {"electron_barrier_eV": 0.2, "hole_barrier_eV": 0.2, "interface_dipole_eV": 0.2}, "definitions": {"electron_barrier_eV": "The substrate's conduction edge less the Fermi level.", "hole_barrier_eV": "The Fermi level less the substrate's valence edge.", "work_of_separation_J_per_m2": "The energy to part the interface into two relaxed slabs, with the film still strained.", "shortest_distance_across_A": "The shortest distance between an atom of the substrate and one of the film.", "interface_dipole_eV": "How far joining raises the film's levels against the substrate's, from where a common vacuum level puts them.", "standard_errors": "Rough allowances for tied endings, a field in a slab, charge in r²SCAN's bands or a semimetal's gap on the k-mesh. They aren't statistical, and leave out the method's own error."}, "search": ["the learned potential PET-MAD, with D3's dispersion, relaxed 32 placings, and has a work of separation of 0.82 J/m² for this one", "Ge₄As₂Te₇ ends, before relaxing and in one cell of its face, in Te, As at 1.5 Å", "CuAu₃ ends, before relaxing and in one cell of its face, in CuAu₃, CuAu₃ at 2.3 Å"], "other_endings": [], "bonding": "shortest distance across 2.77 Å (Au–Te, the film's atom first); contacts within 1.17 times their covalent radii and 0.7 Å of both atoms' shortest: Au–Te 8.7 per nm² at 2.77–3.02 Å, Cu–Te 2.9 per nm² at 2.78–2.79 Å", "structure": {"cell_A": [[-2.071, 10.762, 0.0], [-8.285, -7.175, 0.0], [0.0, 0.0, 46.08]], "symbols": "Te As Te Ge Te Ge Te Ge Te Ge Te As Te Te As Te Ge Te Ge Te Ge Te Ge Te As Te Te As Te Ge Te Ge Te Ge Te Ge Te As Te Te As Te Ge Te Ge Te Ge Te Ge Te As Te Te As Te Ge Te Ge Te Ge Te Ge Te As Te Te As Te Ge Te Ge Te Ge Te Ge Te As Te Te As Te Ge Te Ge Te Ge Te Ge Te As Te Cu Au Au Au Cu Au Au Au Cu Au Au Au Cu Au Au Au Cu Au Au Au Cu Au Au Au Cu Au Au Au Cu Au Au Au Cu Au Au Au Cu Au Au Au Cu Au Au Au Cu Au Au Au Cu Au Au Au Cu Au Au Au Cu Au Au Au Cu Au Au Au Cu Au Au Au Cu Au Au Au Cu Au Au Au Cu Au Au Au", "substrate_atoms": 91, "positions_from_the_learned_potential_A": [[-4.14, 7.18, 6.57], [-6.21, -1.2, 8.1], [-4.14, -2.39, 9.94], [-6.21, -3.59, 11.6], [-6.21, -1.2, 13.4], [-4.14, -2.39, 15.11], [-6.21, -3.59, 16.87], [-6.21, -1.2, 18.63], [-4.14, -2.39, 20.35], [-4.14, -0.0, 22.14], [-6.21, -1.21, 23.81], [-4.17, -2.43, 25.64], [-8.29, 0.03, 27.12], [-4.14, 0.0, 6.57], [-8.28, 2.39, 8.1], [-6.21, 1.2, 9.94], [-8.28, 0.0, 11.6], [-8.28, 2.39, 13.4], [-6.21, 1.2, 15.11], [-8.28, 0.0, 16.87], [-8.28, 2.39, 18.63], [-6.21, 1.2, 20.35], [-6.21, 3.59, 22.14], [-8.3, 2.4, 23.81], [-6.22, 1.19, 25.54], [-0.08, -0.06, 27.31], [-10.35, 3.59, 6.57], [-4.14, 2.39, 8.1], [-2.07, 1.2, 9.94], [-4.14, 0.0, 11.6], [-4.14, 2.39, 13.4], [-2.07, 1.2, 15.11], [-4.14, 0.0, 16.87], [-4.14, 2.39, 18.63], [-2.07, 1.2, 20.35], [-2.07, 3.59, 22.14], [-4.13, 2.4, 23.81], [-2.08, 1.12, 25.66], [-6.19, 3.57, 27.12], [-2.07, 3.59, 6.57], [-6.21, 5.98, 8.1], [-4.14, 4.78, 9.94], [-6.21, 3.59, 11.6], [-6.21, 5.98, 13.4], [-4.14, 4.78, 15.11], [-6.21, 3.59, 16.87], [-6.21, 5.98, 18.63], [-4.14, 4.78, 20.35], [-4.14, 7.17, 22.14], [-6.24, 5.97, 23.84], [-4.11, 4.78, 25.64], [-6.12, -3.62, 27.32], [-6.21, 3.59, 6.57], [-8.28, -4.78, 8.1], [-8.28, 4.78, 9.94], [-10.36, 3.59, 11.6], [-8.28, -4.78, 13.4], [-8.28, 4.78, 15.11], [0.0, 0.0, 16.87], [-8.28, -4.78, 18.63], [-8.28, 4.78, 20.35], [-6.21, -3.59, 22.14], [-8.29, -4.78, 23.82], [-8.23, 4.82, 25.66], [-2.1, 3.69, 27.31], [-6.21, -3.59, 6.57], [-2.07, 5.98, 8.1], [-8.28, -2.39, 9.94], [-2.07, 3.59, 11.6], [-2.07, 5.98, 13.4], [-8.28, -2.39, 15.11], [-2.07, 3.59, 16.87], [-2.07, 5.98, 18.63], [-8.28, -2.39, 20.35], [-8.28, -0.0, 22.14], [-2.04, 5.97, 23.85], [-8.35, -2.36, 25.66], [-4.15, 7.19, 27.23], [-8.28, 0.0, 6.57], [-2.07, -1.2, 8.1], [-2.07, 8.37, 9.94], [-4.14, 7.17, 11.6], [-2.07, -1.2, 13.4], [-2.07, 8.37, 15.11], [-4.14, 7.17, 16.87], [-2.07, -1.2, 18.63], [-2.07, 8.37, 20.35], [-0.0, -0.0, 22.14], [-2.07, -1.16, 23.84], [-2.1, 8.41, 25.64], [-4.18, -0.01, 27.11], [-3.09, 1.78, 39.28], [-6.7, -4.5, 39.51], [-1.02, 3.58, 39.51], [-0.5, 0.87, 39.51], [-1.02, -0.61, 37.04], [-1.53, 2.08, 37.02], [-7.24, -5.99, 37.02], [-3.61, 0.28, 37.02], [-8.27, -4.8, 34.62], [-4.65, 1.48, 34.62], [-2.06, 0.58, 34.62], [-2.57, 3.27, 34.62], [-3.09, 1.78, 32.2], [-6.71, -4.5, 32.24], [-1.01, 3.57, 32.25], [-0.5, 0.88, 32.25], [-1.01, -0.61, 29.88], [-1.55, 2.05, 29.83], [-4.13, 2.96, 29.8], [-3.61, 0.29, 29.82], [-8.27, 3.57, 39.28], [-3.59, 4.47, 39.51], [-6.2, 5.37, 39.51], [-5.68, 2.67, 39.51], [-6.2, 1.18, 37.04], [-6.71, 3.87, 37.02], [-4.13, 2.98, 37.02], [-8.79, 2.07, 37.02], [-5.16, 4.17, 34.62], [-9.82, 3.27, 34.62], [-7.23, 2.38, 34.62], [-7.75, 5.07, 34.62], [-8.27, 3.58, 32.21], [-3.6, 4.48, 32.23], [-6.19, 5.38, 32.22], [-5.67, 2.69, 32.26], [-6.2, 1.19, 30.05], [-6.74, 3.87, 29.84], [-7.22, -5.97, 29.81], [-8.79, 2.1, 29.8], [-4.13, 7.16, 39.28], [-7.74, 0.88, 39.51], [-2.06, 8.96, 39.51], [-1.54, 6.25, 39.51], [-2.06, 4.77, 37.04], [-2.57, 7.46, 37.02], [-8.27, -0.61, 37.02], [-4.65, 5.66, 37.02], [-9.31, 0.58, 34.62], [-5.68, 6.86, 34.62], [-3.09, 5.96, 34.62], [-3.61, 8.65, 34.62], [-4.12, 7.17, 32.24], [-7.76, 0.89, 32.26], [-2.06, 8.95, 32.23], [-1.53, 6.26, 32.22], [-2.07, 4.76, 29.88], [-2.58, 7.45, 29.81], [-3.09, -2.41, 29.82], [-4.65, 5.67, 29.81], [-7.23, -1.81, 39.28], [-2.56, -0.91, 39.51], [-5.17, -0.01, 39.51], [-4.64, -2.72, 39.51], [-5.17, -4.2, 37.04], [-5.68, -1.51, 37.02], [-3.1, -2.4, 37.02], [-7.75, -3.31, 37.02], [-4.13, -1.21, 34.62], [-8.79, -2.11, 34.62], [-6.2, -3.0, 34.62], [-6.72, -0.31, 34.62], [-7.23, -1.8, 32.22], [-2.57, -0.91, 32.22], [-5.15, -0.02, 32.26], [-4.64, -2.7, 32.24], [-5.17, -4.18, 29.88], [-5.7, -1.51, 29.81], [-8.26, -0.61, 29.82], [-7.79, -3.28, 29.82]], "relaxed_positions_A": [[-4.14, 7.18, 6.57], [-6.21, -1.2, 8.1], [-4.14, -2.39, 9.94], [-6.21, -3.59, 11.6], [-6.21, -1.2, 13.4], [-4.14, -2.39, 15.11], [-6.21, -3.59, 16.87], [-6.21, -1.2, 18.63], [-4.14, -2.39, 20.35], [-4.14, 0.0, 22.14], [-6.21, -1.21, 23.8], [-4.16, -2.43, 25.67], [-8.28, 0.03, 27.14], [-4.14, 0.0, 6.57], [-8.28, 2.39, 8.1], [-6.21, 1.2, 9.94], [-8.28, 0.0, 11.6], [-8.28, 2.39, 13.4], [-6.21, 1.2, 15.11], [-8.28, 0.0, 16.87], [-8.28, 2.39, 18.63], [-6.21, 1.2, 20.35], [-6.21, 3.59, 22.14], [-8.31, 2.39, 23.8], [-6.21, 1.2, 25.55], [-0.07, -0.04, 27.34], [-10.35, 3.59, 6.57], [-4.14, 2.39, 8.1], [-2.07, 1.2, 9.94], [-4.14, 0.0, 11.6], [-4.14, 2.39, 13.4], [-2.07, 1.2, 15.11], [-4.14, 0.0, 16.87], [-4.14, 2.39, 18.63], [-2.07, 1.2, 20.35], [-2.07, 3.59, 22.14], [-4.14, 2.4, 23.79], [-2.06, 1.14, 25.68], [-6.2, 3.57, 27.14], [-2.07, 3.59, 6.57], [-6.21, 5.98, 8.1], [-4.14, 4.78, 9.94], [-6.21, 3.59, 11.6], [-6.21, 5.98, 13.4], [-4.14, 4.78, 15.11], [-6.21, 3.59, 16.87], [-6.21, 5.98, 18.63], [-4.14, 4.78, 20.35], [-4.14, 7.17, 22.14], [-6.24, 5.97, 23.84], [-4.09, 4.79, 25.67], [-6.15, -3.62, 27.34], [-6.21, 3.59, 6.57], [-8.28, -4.78, 8.1], [-8.28, 4.78, 9.94], [-10.36, 3.59, 11.6], [-8.28, -4.78, 13.4], [-8.28, 4.78, 15.11], [0.0, 0.0, 16.87], [-8.28, -4.78, 18.63], [-8.28, 4.78, 20.35], [-6.21, -3.59, 22.14], [-8.3, -4.79, 23.8], [-8.23, 4.82, 25.68], [-2.08, 3.66, 27.33], [-6.21, -3.59, 6.57], [-2.07, 5.98, 8.1], [-8.28, -2.39, 9.94], [-2.07, 3.59, 11.6], [-2.07, 5.98, 13.4], [-8.28, -2.39, 15.11], [-2.07, 3.59, 16.87], [-2.07, 5.98, 18.63], [-8.28, -2.39, 20.35], [-8.28, 0.0, 22.14], [-2.05, 5.96, 23.84], [-8.33, -2.36, 25.67], [-4.15, 7.17, 27.27], [-8.28, 0.0, 6.57], [-2.07, -1.2, 8.1], [-2.07, 8.37, 9.94], [-4.14, 7.17, 11.6], [-2.07, -1.2, 13.4], [-2.07, 8.37, 15.11], [-4.14, 7.17, 16.87], [-2.07, -1.2, 18.63], [-2.07, 8.37, 20.35], [0.0, 0.0, 22.14], [-2.08, -1.17, 23.84], [-2.09, 8.42, 25.67], [-4.17, -0.0, 27.14], [-3.1, 1.77, 39.27], [-6.71, -4.5, 39.5], [-1.03, 3.57, 39.5], [-0.51, 0.86, 39.5], [-1.03, -0.62, 37.03], [-1.54, 2.07, 37.0], [-7.24, -6.0, 37.0], [-3.62, 0.27, 37.0], [-8.27, -4.81, 34.61], [-4.65, 1.47, 34.61], [-2.06, 0.58, 34.61], [-2.58, 3.27, 34.61], [-3.09, 1.78, 32.21], [-6.72, -4.5, 32.24], [-1.02, 3.57, 32.24], [-0.5, 0.89, 32.25], [-1.02, -0.62, 29.89], [-1.54, 2.05, 29.82], [-4.12, 2.96, 29.82], [-3.62, 0.3, 29.83], [-8.27, 3.57, 39.27], [-3.6, 4.46, 39.5], [-6.21, 5.37, 39.5], [-5.68, 2.66, 39.5], [-6.21, 1.17, 37.03], [-6.72, 3.86, 37.0], [-4.14, 2.97, 37.0], [-8.79, 2.06, 37.0], [-5.17, 4.16, 34.61], [-9.83, 3.27, 34.61], [-7.24, 2.37, 34.61], [-7.76, 5.06, 34.61], [-8.26, 3.58, 32.21], [-3.61, 4.48, 32.23], [-6.2, 5.38, 32.22], [-5.67, 2.69, 32.27], [-6.2, 1.19, 30.05], [-6.73, 3.87, 29.84], [-7.22, -5.97, 29.82], [-8.78, 2.1, 29.81], [-4.13, 7.15, 39.27], [-7.74, 0.88, 39.5], [-2.06, 8.95, 39.5], [-1.54, 6.25, 39.5], [-2.06, 4.76, 37.03], [-2.57, 7.45, 37.0], [-8.28, -0.62, 37.0], [-4.65, 5.65, 37.0], [-9.31, 0.58, 34.61], [-5.69, 6.85, 34.61], [-3.1, 5.96, 34.61], [-3.61, 8.65, 34.61], [-4.13, 7.17, 32.27], [-7.76, 0.89, 32.26], [-2.06, 8.96, 32.23], [-1.54, 6.26, 32.23], [-2.08, 4.77, 29.88], [-2.58, 7.46, 29.84], [-3.09, -2.4, 29.83], [-4.65, 5.67, 29.82], [-7.24, -1.81, 39.27], [-2.56, -0.92, 39.5], [-5.17, -0.01, 39.5], [-4.65, -2.72, 39.5], [-5.17, -4.21, 37.03], [-5.68, -1.52, 37.0], [-3.1, -2.41, 37.0], [-7.76, -3.32, 37.0], [-4.13, -1.22, 34.61], [-8.79, -2.11, 34.61], [-6.2, -3.01, 34.61], [-6.72, -0.32, 34.61], [-7.24, -1.8, 32.21], [-2.57, -0.91, 32.22], [-5.16, -0.02, 32.26], [-4.64, -2.7, 32.23], [-5.16, -4.19, 29.88], [-5.71, -1.5, 29.82], [-8.26, -0.61, 29.83], [-7.78, -3.28, 29.83]], "largest_force_eV_per_A": 0.026}, "notes_on_the_results": {"warnings": ["Spin–orbit coupling may close or invert Ge₄As₂Te₇'s gap, so its edges may be out by a few tenths of an eV.", "The Fermi level has reached r²SCAN's own valence band, whose carriers hold it back, so the barriers are less sure. The edges are read just behind the relaxed atoms.", "The comparison with measurements had no search of the whole zone, and took every spin–orbit shift from r²SCAN, so it doesn't test how the edges of Ge₄As₂Te₇ are found here."]}, "run_times": ["structure search with the learned potential PET-MAD and D3 (171 atoms): 151 s on 16 vCPUs (AMD EPYC).", "r²SCAN+rVV10 potentials and edges of a bulk crystal in our DFT code (13 atoms): 8 s on 16 vCPUs (AMD EPYC).", "HSE06 band edges of a bulk crystal in our DFT code (13 atoms): 43 s on 16 vCPUs (AMD EPYC).", "r²SCAN+rVV10 relaxation of a slab in our DFT code, 3 runs (80 to 171 atoms): 106 to 596 s each on 16 vCPUs (AMD EPYC, Intel Xeon).", "r²SCAN+rVV10 single point of a slab in our DFT code (171 atoms): 342 s on 60 vCPUs (Intel Xeon).", "r²SCAN+rVV10 single point of a slab in our DFT code, 2 runs (80 to 91 atoms): 81 to 227 s each on 16 vCPUs (AMD EPYC, Intel Xeon).", "HSE06 band edges of Ge₄As₂Te₇, at listed points and over the zone, in our DFT code (13 atoms): 103 s on 16 vCPUs (AMD EPYC).", "HSE06 band edges of Ge₄As₂Te₇ over the zone, without and with spin–orbit coupling, each started from r²SCAN, in our DFT code (13 atoms): 436 s on 16 vCPUs (Intel Xeon)."]}